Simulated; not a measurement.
{"material": "R-3c Al₂O₃(01-12) on Fmmm Cs₂P₃(001)", "family": "junctions of semiconductors and insulators", "design": {"substrate": "Cs2P3", "film": "Al2O3", "fit": 1}, "method": "One abrupt interface between two stoichiometric slabs in vacuum, at 0 K, with the film strained to the substrate. Indices are on the axes of each space group's standard setting. Each crystal was relaxed beforehand in r²SCAN+rVV10 in VASP. The learned potential PET-MAD ranked its faces and endings, and with D3 chose the arrangement, and but for magnetic metals and some other magnets set the film's thinning and inner displacements and each slab's far face, which DFT holds as they are. r²SCAN+rVV10 in our DFT code (PAW, 480 eV, dipole correction) relaxed up to 6 Å on each side of the interface, and the same atoms of each slab alone, for up to three pairs of endings. The values are those of the pair with the highest work of separation less the cost of its two cuts, which is the potential's less what the bare slabs gain in DFT. Band edges are those of the unstrained bulk crystals in HSE06, plus any spin–orbit shift from r²SCAN in VASP, lined up by the atoms' potentials in each slab's middle, and followed to the interface along any field there.", "check_against_measurements": {"summary": "The valence offsets were compared with published measurements on 103 pairs, whatever face was measured, and the conduction offsets on 40, many of them derived from measured gaps. They were 0.91 and 0.93 eV off (root mean square). Half of the valence offsets were within 0.38 eV, but 19 missed by over 1 eV, and the worst by 3.9 eV. Sorted afterwards, those with a face that is said to be made neutral by a partly filled plane, or with a warning of a field, did no better than predicting no change, and those with a gap of over 6 eV were about 1.2 eV off. The work and the dipole are unchecked. About a fifth of the library was added after this comparison: most of its magnets, ordered alloys and semimetals, every crystal of over 24 atoms, and those with Pr, Nd or a noble gas.", "properties": {"valence offset": {"bar": "missed, with a mean error in a change of 0.92 eV, against a bar of 0.35 and 1.76 for predicting no change", "least_change_taken_as_resolved": "0.95 eV"}, "conduction offset": {"bar": "missed, with a mean error in a change of 0.70 eV, against a bar of 0.35 and 1.42 for predicting no change", "least_change_taken_as_resolved": "0.95 eV"}}}, "known_limit": "Our DFT code often warns that a k-mesh, which is shifted off Γ, lacks the crystal's symmetry. For 107 bulk crystals with that warning, the HSE06 gaps were within 0.1 eV of VASP's. Its effect on the slabs is untested.", "warnings": ["Nothing tests how far the two crystals would react in time, or whether this interface could be grown. Other faces, endings or oxygen contents can give very different values."], "caution": "Some of these results are doubtful; see the notes after them.", "substrate": {"formula": "Cs2P3", "space_group": "Fmmm", "lattice_lengths_A": [9.42, 9.976, 14.971], "face": "(001)", "cells_in_the_ending": 1, "outer_planes_before_relaxing": "Cs, P at 1.6 Å, P₂ at 2.7 Å (the cut goes through a plane of Cs₂, and leaves it partly filled, with Cs)", "on_the_relaxed_bare_face": "each element's outermost atom lies at a depth of 0.0 Å for Cs and 1.2 Å for P", "hse06_gap_eV": 1.39, "r2scan_rvv10_gap_without_spin_orbit_coupling_eV": 1.02, "spin_orbit_coupling_included": true, "bare_ionisation_energy_eV": 1.55, "bare_electron_affinity_eV": 0.16}, "film": {"formula": "Al2O3", "space_group": "R-3c", "lattice_lengths_A": [4.749, 4.749, 12.952], "face": "(01-12)", "cells_in_the_ending": 1, "outer_planes_before_relaxing": "O₂, Al₂ at 0.4 Å, O₂ at 1.1 Å, Al₂ at 1.8 Å", "on_the_relaxed_bare_face": "each element's outermost atom lies at a depth of 0.0 Å for O and 0.4 Å for Al", "note": "The lattice lengths are the unstrained crystal's, and the bare levels the strained film's.", "hse06_gap_eV": 8.2, "r2scan_rvv10_gap_without_spin_orbit_coupling_eV": 7.18, "spin_orbit_coupling_included": false, "bare_ionisation_energy_eV": 8.21, "bare_electron_affinity_eV": 0.01}, "fit": "2 cells of Al₂O₃(01-12) on 1 of Cs₂P₃(001), with [2-201] along [110], in 47.0 Å² and 130 atoms; the film is strained by −0.8% and −2.5% in the plane and +1.5% along its normal", "values": {"valence_offset_eV": -6.24, "conduction_offset_eV": 0.57, "work_of_separation_J_per_m2": 0.18, "shortest_distance_across_A": 3.26, "interface_dipole_eV": 0.42, "alignment": "straddling (type I), with the lower conduction edge in Cs₂P₃ and the higher valence edge in Cs₂P₃"}, "standard_errors": {}, "definitions": {"valence_offset_eV": "The film's valence edge less the substrate's.", "conduction_offset_eV": "The film's conduction edge less the substrate's.", "work_of_separation_J_per_m2": "The energy to part the interface into two relaxed slabs, with the film still strained.", "shortest_distance_across_A": "The shortest distance between an atom of the substrate and one of the film.", "interface_dipole_eV": "How far joining raises the film's levels against the substrate's, from where a common vacuum level puts them."}, "search": ["the learned potential PET-MAD, with D3's dispersion, relaxed 32 placings, and has a work of separation of 0.38 J/m² for this one", "Cs₂P₃ ends, before relaxing and in one cell of its face, in Cs, P at 1.6 Å, P₂ at 2.7 Å (the cut goes through a plane of Cs₂, and leaves it partly filled, with Cs)", "Al₂O₃ ends, before relaxing and in one cell of its face, in O₂, Al₂ at 0.4 Å, O₂ at 1.1 Å, Al₂ at 1.8 Å"], "other_endings": [], "bonding": "shortest distance across 3.26 Å (O–Cs, the film's atom first); contacts within 1.17 times their covalent radii and 0.7 Å of both atoms' shortest: O–Cs 4.3 per nm² at 3.26–3.50 Å, Al–Cs 4.3 per nm² at 3.75–3.95 Å", "structure": {"cell_A": [[6.86, 0.0, 0.0], [0.393, 6.849, 0.0], [0.0, 0.0, 56.0]], "symbols": "Cs P P P Cs Cs P P P Cs Cs P P P Cs Cs P P P Cs Cs P P P Cs Cs P P P Cs O O Al Al O O Al Al O O O O Al Al O O Al Al O O O O Al Al O O Al Al O O O O Al Al O O Al Al O O O O Al Al O O Al Al O O O O Al Al O O Al Al O O O O Al Al O O Al Al O O O O Al Al O O Al Al O O O O Al Al O O Al Al O O O O Al Al O O Al Al O O", "substrate_atoms": 30, "positions_from_the_learned_potential_A": [[0.2, 3.43, 7.41], [3.63, 3.43, 8.79], [2.35, 4.76, 9.87], [4.9, 2.09, 9.87], [5.69, 5.44, 10.95], [1.57, 1.41, 10.95], [4.92, 2.1, 12.01], [2.33, 4.75, 12.02], [3.63, 3.42, 13.1], [3.43, 0.0, 14.69], [0.2, 3.42, 14.69], [0.0, 0.0, 16.28], [5.59, 1.35, 17.36], [1.66, 5.5, 17.36], [2.09, 1.97, 18.43], [5.16, 4.88, 18.43], [1.66, 5.5, 19.5], [5.59, 1.35, 19.5], [0.39, 6.85, 20.59], [7.06, 3.42, 22.18], [3.82, 6.85, 22.18], [3.63, 3.42, 23.76], [2.32, 4.71, 24.87], [4.88, 2.07, 24.85], [5.68, 5.4, 26.04], [1.52, 1.36, 25.95], [4.85, 2.05, 26.98], [2.32, 4.69, 27.01], [3.57, 3.35, 28.08], [7.0, 3.15, 29.65], [5.7, 2.22, 48.59], [6.92, 4.56, 48.59], [4.06, 2.71, 48.18], [0.46, 2.89, 48.18], [2.22, 3.11, 47.64], [0.76, 1.02, 47.64], [5.85, 1.31, 46.86], [2.4, 1.33, 46.86], [0.96, 5.43, 46.42], [6.63, 3.06, 46.42], [1.97, 1.9, 45.12], [6.39, 0.84, 45.13], [0.3, 2.57, 44.75], [0.5, 5.99, 44.75], [5.38, 2.87, 44.02], [0.7, 4.2, 44.02], [2.16, 1.08, 43.29], [5.58, 1.08, 43.29], [0.49, 1.75, 42.94], [2.93, 2.8, 42.94], [5.15, 1.66, 41.58], [6.33, 4.04, 41.58], [7.11, 5.76, 41.23], [6.91, 2.33, 41.23], [1.7, 2.64, 40.5], [0.25, 0.54, 40.5], [2.1, 4.26, 39.76], [1.9, 0.84, 39.77], [0.43, 4.94, 39.42], [6.11, 2.56, 39.41], [1.47, 1.42, 38.06], [2.65, 3.8, 38.06], [6.66, 2.1, 37.71], [6.86, 5.52, 37.71], [4.88, 2.39, 36.97], [7.05, 3.73, 36.98], [1.65, 0.61, 36.27], [1.85, 4.03, 36.27], [6.85, 1.27, 35.86], [2.42, 2.33, 35.86], [1.38, 4.6, 34.58], [5.82, 3.54, 34.57], [6.58, 5.3, 34.16], [6.42, 1.83, 34.15], [1.18, 2.14, 33.34], [6.59, 0.06, 33.33], [1.53, 3.89, 32.87], [1.5, 0.27, 32.83], [6.74, 4.36, 32.38], [5.51, 2.05, 32.36], [2.47, 5.64, 48.59], [3.3, 1.13, 48.59], [0.83, 6.13, 48.18], [4.08, 6.32, 48.18], [5.84, 6.54, 47.64], [4.38, 4.45, 47.64], [2.62, 4.73, 46.86], [6.02, 4.76, 46.86], [4.19, 2.01, 46.42], [3.39, 6.48, 46.42], [5.59, 5.32, 45.12], [3.16, 4.27, 45.13], [3.93, 5.99, 44.75], [3.73, 2.57, 44.75], [2.15, 6.3, 44.02], [3.93, 0.77, 44.02], [5.78, 4.5, 43.29], [2.35, 4.5, 43.29], [4.11, 5.17, 42.94], [6.55, 6.22, 42.94], [1.92, 5.08, 41.58], [2.71, 0.61, 41.58], [3.48, 2.33, 41.23], [3.68, 5.75, 41.23], [5.33, 6.06, 40.5], [3.88, 3.96, 40.5], [5.34, 0.84, 39.76], [5.53, 4.27, 39.77], [3.67, 1.51, 39.42], [2.87, 5.99, 39.41], [5.1, 4.85, 38.06], [5.89, 0.37, 38.06], [3.43, 5.52, 37.71], [3.23, 2.09, 37.71], [1.65, 5.82, 36.98], [3.43, 0.3, 36.98], [5.28, 4.03, 36.27], [5.08, 0.61, 36.26], [3.62, 4.69, 35.87], [6.04, 5.76, 35.86], [4.63, 1.16, 34.56], [2.19, 0.11, 34.57], [2.96, 1.86, 34.16], [3.19, 5.27, 34.16], [4.82, 5.57, 33.34], [3.36, 3.48, 33.37], [4.74, 0.47, 32.81], [5.11, 3.71, 32.85], [3.1, 0.96, 32.4], [2.28, 5.45, 32.4]], "relaxed_positions_A": [[0.2, 3.43, 7.41], [3.63, 3.43, 8.79], [2.35, 4.76, 9.87], [4.9, 2.09, 9.87], [5.69, 5.44, 10.95], [1.57, 1.41, 10.95], [4.92, 2.1, 12.01], [2.33, 4.75, 12.02], [3.63, 3.42, 13.1], [3.43, 0.0, 14.69], [0.2, 3.42, 14.69], [0.0, 0.0, 16.28], [5.59, 1.35, 17.36], [1.66, 5.5, 17.36], [2.09, 1.97, 18.43], [5.16, 4.88, 18.43], [1.66, 5.5, 19.5], [5.59, 1.35, 19.5], [0.39, 6.85, 20.59], [7.06, 3.42, 22.18], [3.82, 6.85, 22.18], [3.63, 3.42, 23.76], [2.3, 4.71, 24.88], [4.93, 2.09, 24.85], [5.65, 5.38, 25.98], [1.58, 1.38, 25.88], [4.85, 2.01, 27.0], [2.34, 4.74, 27.04], [3.6, 3.36, 28.12], [7.05, 3.1, 29.37], [5.71, 2.22, 48.54], [6.92, 4.57, 48.54], [4.07, 2.71, 48.13], [0.46, 2.9, 48.13], [2.22, 3.12, 47.59], [0.76, 1.03, 47.6], [5.85, 1.32, 46.81], [2.4, 1.34, 46.81], [0.96, 5.44, 46.37], [6.63, 3.06, 46.37], [1.97, 1.91, 45.08], [6.4, 0.85, 45.08], [0.3, 2.57, 44.7], [0.5, 6.0, 44.7], [5.38, 2.88, 43.97], [0.7, 4.2, 43.97], [2.16, 1.08, 43.24], [5.58, 1.09, 43.24], [0.49, 1.76, 42.89], [2.93, 2.8, 42.89], [5.15, 1.66, 41.53], [6.34, 4.04, 41.53], [7.11, 5.76, 41.18], [6.92, 2.34, 41.18], [1.7, 2.64, 40.45], [0.26, 0.54, 40.45], [2.11, 4.27, 39.72], [1.9, 0.85, 39.72], [0.44, 4.95, 39.37], [6.11, 2.57, 39.37], [1.47, 1.43, 38.01], [2.66, 3.81, 38.01], [6.66, 2.1, 37.66], [6.86, 5.52, 37.66], [4.88, 2.4, 36.94], [7.06, 3.73, 36.94], [1.65, 0.61, 36.21], [1.85, 4.03, 36.21], [6.85, 1.28, 35.82], [2.42, 2.33, 35.82], [1.39, 4.59, 34.53], [5.81, 3.54, 34.52], [6.59, 5.29, 34.09], [6.41, 1.85, 34.09], [1.19, 2.16, 33.31], [6.6, 0.06, 33.3], [1.53, 3.9, 32.78], [1.5, 0.29, 32.77], [6.75, 4.38, 32.35], [5.53, 2.05, 32.34], [2.47, 5.65, 48.54], [3.3, 1.14, 48.54], [0.83, 6.14, 48.13], [4.09, 6.32, 48.13], [5.84, 6.54, 47.59], [4.39, 4.46, 47.6], [2.62, 4.74, 46.81], [6.03, 4.76, 46.81], [4.19, 2.01, 46.37], [3.4, 6.49, 46.37], [5.6, 5.33, 45.08], [3.16, 4.28, 45.08], [3.93, 6.0, 44.7], [3.73, 2.57, 44.7], [2.15, 6.3, 43.97], [3.94, 0.78, 43.97], [5.79, 4.51, 43.24], [2.35, 4.51, 43.24], [4.12, 5.18, 42.89], [6.55, 6.23, 42.89], [1.92, 5.09, 41.53], [2.71, 0.62, 41.53], [3.48, 2.34, 41.18], [3.68, 5.76, 41.18], [5.33, 6.07, 40.45], [3.88, 3.97, 40.45], [5.34, 0.85, 39.72], [5.53, 4.27, 39.72], [3.67, 1.52, 39.37], [2.87, 5.99, 39.37], [5.1, 4.85, 38.01], [5.89, 0.38, 38.01], [3.43, 5.53, 37.66], [3.24, 2.1, 37.66], [1.65, 5.83, 36.94], [3.43, 0.31, 36.94], [5.28, 4.03, 36.2], [5.08, 0.61, 36.2], [3.61, 4.7, 35.82], [6.05, 5.76, 35.82], [4.63, 1.17, 34.52], [2.18, 0.12, 34.53], [2.97, 1.86, 34.09], [3.18, 5.27, 34.1], [4.83, 5.58, 33.3], [3.37, 3.49, 33.32], [4.75, 0.47, 32.75], [5.11, 3.72, 32.76], [3.11, 0.97, 32.37], [2.29, 5.47, 32.38]], "largest_force_eV_per_A": 0.034}, "notes_on_the_results": {"warnings": ["Cs₂P₃'s bare levels, and so the dipole, are those of its partly filled plane, and may be far from a real surface's. So may the line-up, where the crystals hardly bond."]}, "run_times": ["structure search with the learned potential PET-MAD and D3 (130 atoms): 442 s on 16 vCPUs (Intel Xeon).", "r²SCAN+rVV10 potentials and edges of a bulk crystal in our DFT code, 2 runs (10 atoms): 7 to 8 s each on 16 vCPUs (AMD EPYC).", "HSE06 band edges of a bulk crystal in our DFT code, 2 runs (10 atoms): 12 to 20 s each on 16 vCPUs (Intel Xeon).", "r²SCAN+rVV10 relaxation of a slab in our DFT code, 3 runs (30 to 130 atoms): 26 to 166 s each on 16 vCPUs (Intel Xeon).", "r²SCAN+rVV10 single point of a slab in our DFT code, 3 runs (30 to 130 atoms): 28 to 150 s each on 16 vCPUs (Intel Xeon)."]}